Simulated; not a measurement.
{"material": "Pm-3m TiRu(100) on Fm-3m ScN(100)", "family": "metals on semiconductors and insulators", "design": {"substrate": "ScN", "film": "TiRu", "fit": 1}, "method": "One abrupt interface between two stoichiometric slabs in vacuum, at 0 K, with the film strained to the substrate. Indices are on the axes of each space group's standard setting. Each crystal was relaxed beforehand in r²SCAN+rVV10 in VASP. The learned potential PET-MAD ranked its faces and endings, and with D3 chose the arrangement, and but for magnetic metals and some other magnets set the film's thinning and inner displacements and each slab's far face, which DFT holds as they are. r²SCAN+rVV10 in our DFT code (PAW, 480 eV, dipole correction) relaxed up to 6 Å on each side of the interface, and the same atoms of each slab alone, for up to three pairs of endings. The values are those of the pair with the highest work of separation less the cost of its two cuts, which is the potential's less what the bare slabs gain in DFT. Band edges are those of the unstrained bulk crystals in HSE06, plus any spin–orbit shift from r²SCAN in VASP, lined up by the atoms' potentials in each slab's middle, and followed to the interface along any field there.", "check_against_measurements": {"summary": "The barriers were compared with published measurements on 249 pairs, whatever face was measured and with a pair's two barriers related by its measured gap, and were 0.45 eV off for electrons and 0.53 for holes (root mean square), with the largest misses on wide gaps. Their differences between two substrates under one metal beat predicting none, though for electrons only narrowly without the gaps of over 5 eV, but those between two metals on one substrate didn't: they were 0.44 eV off against 0.38, though 70% of those measured at 0.2 eV or more had the right sign. The works were compared with those of 62 pairs, mostly from liquid drops on ceramics or glass and then raised by 28% (the median by which the solid metals' calculated surface energies exceed their liquids' measured surface tensions), and were 0.76 J/m² too high on average, most of all on nitrides, SiC and diamond, and their differences were worse than predicting none (1.04 against 0.54 J/m²). The dipole is unchecked. Where two metals' barriers were calculated to differ by 0.65 eV or more, the measured difference was typically a third of that, so a ranking of metals is the calculation's, and may not hold in real contacts. The 25 electron barriers that were calculated at 0.6 eV or less, with 1.5 eV or more for holes, were 0.5 eV too low on average. About a fifth of the library was added after this comparison: most of its magnets, ordered alloys and semimetals, every crystal of over 24 atoms, and those with Pr, Nd or a noble gas. Eleven electron barriers with those metals, seven of them Cr's, were then 0.77 eV off, or 0.43 without Cr on BN, which was 2.2 eV too low. Three more were stopped unfinished.", "properties": {"electron barrier": {"bar": "missed, with an error in a change of substrate of 0.63 eV, against a bar of 0.40 and 1.31 for predicting no change", "least_change_taken_as_resolved": "0.65 eV"}, "hole barrier": {"bar": "missed, with an error in a change of substrate of 0.80 eV, against a bar of 0.40 and 1.71 for predicting no change", "least_change_taken_as_resolved": "0.8 eV"}}, "failed": {"a barrier's change between two metals on one substrate": "an error of 0.44 eV, against a bar of 0.40 and 0.38 for predicting no change", "work of separation": "an error in a change of 1.04 J/m², against a bar of 0.45 and 0.54 for predicting no change"}}, "known_limit": "Against measurements of liquid metals on crystals with a gap, this method's works of separation did worse than predicting no change. They are those of ideal, clean faces, and can be many times the measured ones, above all on diamond, SiC and nitrides. Our DFT code often warns that a k-mesh, which is shifted off Γ, lacks the crystal's symmetry. For 107 bulk crystals with that warning, the HSE06 gaps were within 0.1 eV of VASP's. Its effect on the slabs is untested.", "warnings": ["Nothing tests how far the two crystals would react in time, or whether this interface could be grown. Other faces, endings or oxygen contents can give very different values."], "caution": "Some of these results are doubtful; see the notes after them.", "substrate": {"formula": "ScN", "space_group": "Fm-3m", "lattice_lengths_A": [4.503, 4.503, 4.503], "face": "(100)", "cells_in_the_ending": 1, "outer_planes_before_relaxing": "ScN, ScN at 2.3 Å", "on_the_relaxed_bare_face": "each element's outermost atom lies at a depth of 0.0 Å for N and 0.0 Å for Sc", "hse06_gap_eV": 0.92, "r2scan_rvv10_gap_without_spin_orbit_coupling_eV": 0.32, "spin_orbit_coupling_included": false, "bare_ionisation_energy_eV": 4.14, "bare_electron_affinity_eV": 3.22}, "film": {"formula": "TiRu", "space_group": "Pm-3m", "lattice_lengths_A": [3.064, 3.064, 3.064], "face": "(100)", "cells_in_the_ending": 1, "outer_planes_before_relaxing": "Ti, Ru at 1.5 Å", "on_the_relaxed_bare_face": "each element's outermost atom lies at a depth of 0.0 Å for Ti and 1.3 Å for Ru", "note": "The lattice lengths are the unstrained crystal's, and the bare levels the strained film's.", "bare_work_function_eV": 3.86}, "fit": "1 cell of TiRu(100) on 1 of ScN(100), with [001] along [011], in 10.1 Å² and 28 atoms; the film is strained by +3.9% and +3.9% in the plane and −1.1% along its normal", "values": {"electron_barrier_eV": -0.07, "hole_barrier_eV": 1.0, "work_of_separation_J_per_m2": 3.99, "shortest_distance_across_A": 1.99, "interface_dipole_eV": 0.71}, "standard_errors": {"electron_barrier_eV": 0.2, "hole_barrier_eV": 0.2, "interface_dipole_eV": 0.2}, "definitions": {"electron_barrier_eV": "The substrate's conduction edge less the Fermi level.", "hole_barrier_eV": "The Fermi level less the substrate's valence edge.", "work_of_separation_J_per_m2": "The energy to part the interface into two relaxed slabs, with the film still strained.", "shortest_distance_across_A": "The shortest distance between an atom of the substrate and one of the film.", "interface_dipole_eV": "How far joining raises the film's levels against the substrate's, from where a common vacuum level puts them.", "standard_errors": "Rough allowances for tied endings, a field in a slab, charge in r²SCAN's bands or a semimetal's gap on the k-mesh. They aren't statistical, and leave out the method's own error."}, "search": ["the learned potential PET-MAD, with D3's dispersion, relaxed 32 placings of 2 pairs of endings, and has a work of separation of 4.51 J/m² for this one", "ScN ends, before relaxing and in one cell of its face, in ScN, ScN at 2.3 Å", "TiRu ends, before relaxing and in one cell of its face, in Ti, Ru at 1.5 Å"], "other_endings": ["in the same DFT with TiRu ending in Ru, Ti at 1.5 Å, which ranks 0.18 J/m² behind: electron barrier 0.43 eV, hole barrier 0.50 eV, dipole +0.30 eV and work of separation 3.81 J/m², with a bare work function of 3.94 eV for TiRu and Ru–N nearest across (its joined cell's furthest atom, of Ru, moved 0.20 Å)"], "bonding": "shortest distance across 1.99 Å (Ti–N, the film's atom first); contacts within 1.17 times their covalent radii and 0.7 Å of both atoms' shortest: Ti–N 9.9 per nm² at 1.99 Å, Ru–Sc 9.9 per nm² at 3.46 Å", "structure": {"cell_A": [[3.184, 0.0, 0.0], [0.0, 3.184, 0.0], [0.0, 0.0, 46.08]], "symbols": "Sc N Sc N Sc N Sc N Sc N Sc N Sc N Sc N Sc N Sc N Ru Ti Ru Ti Ru Ti Ru Ti", "substrate_atoms": 20, "positions_from_the_learned_potential_A": [[1.59, 1.59, 6.88], [0.0, 3.18, 6.86], [0.0, 0.0, 9.06], [1.59, 1.59, 9.04], [1.59, 1.59, 11.28], [0.0, 0.0, 11.28], [0.0, 0.0, 13.53], [1.59, 1.59, 13.53], [1.59, 1.59, 15.78], [0.0, 0.0, 15.78], [0.0, 3.18, 18.03], [1.59, 1.59, 18.03], [1.59, 1.59, 20.28], [0.0, 3.18, 20.28], [3.18, 0.0, 22.48], [1.59, 1.59, 22.52], [1.59, 1.59, 24.69], [0.0, 0.0, 24.76], [0.0, 0.0, 26.89], [1.59, 1.59, 27.02], [0.01, 0.0, 39.22], [1.6, 1.59, 38.06], [0.01, 0.0, 36.41], [1.6, 1.59, 34.97], [0.01, 0.0, 33.38], [1.6, 1.59, 31.96], [0.01, 3.18, 30.33], [1.59, 1.59, 29.0]], "relaxed_positions_A": [[1.59, 1.59, 6.88], [0.0, 3.18, 6.86], [0.0, 0.0, 9.06], [1.59, 1.59, 9.04], [1.59, 1.59, 11.28], [0.0, 0.0, 11.28], [0.0, 0.0, 13.53], [1.59, 1.59, 13.53], [1.59, 1.59, 15.78], [0.0, 0.0, 15.78], [0.0, 3.18, 18.03], [1.59, 1.59, 18.03], [1.59, 1.59, 20.28], [0.0, 3.18, 20.28], [3.18, 0.0, 22.5], [1.59, 1.59, 22.54], [1.59, 1.59, 24.72], [0.0, 0.0, 24.79], [0.0, 0.0, 26.93], [1.59, 1.59, 27.07], [0.01, 0.0, 39.24], [1.6, 1.59, 38.08], [0.01, 0.0, 36.42], [1.6, 1.59, 34.99], [0.0, 0.0, 33.42], [1.6, 1.59, 32.01], [0.0, 3.19, 30.38], [1.59, 1.59, 29.06]], "largest_force_eV_per_A": 0.039}, "notes_on_the_results": {"warnings": ["The Fermi level has reached r²SCAN's own conduction band, whose carriers hold it back, so the barriers are less sure. The edges are read just behind the relaxed atoms.", "A negative barrier's size isn't reliable, since the edges were corrected after the charge had settled, and the k-mesh misses the band's extremum. It means that there is little or no barrier, and that the other is about the gap."]}, "run_times": ["structure search with the learned potential PET-MAD and D3 (28 atoms): 66 s on 16 vCPUs (AMD EPYC).", "r²SCAN+rVV10 potentials and edges of a bulk crystal in our DFT code (2 atoms): 3 s on 16 vCPUs (AMD EPYC).", "HSE06 band edges of a bulk crystal in our DFT code (2 atoms): 4 s on 16 vCPUs (AMD EPYC).", "r²SCAN+rVV10 relaxation of a slab in our DFT code, 5 runs (8 to 28 atoms): 33 to 114 s each on 16 vCPUs (AMD EPYC, Intel Xeon).", "r²SCAN+rVV10 single point of a slab in our DFT code, 5 runs (8 to 28 atoms): 13 to 94 s each on 16 vCPUs (Intel Xeon)."]}